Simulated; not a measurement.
{"series": "Vacancies, alone or with a guest, diffusing along the coincidence interface of Al-terminated θ-CuAl2(001) with TiN(001)", "what_changes": "the moving element", "about": "These values are gathered from the members' own records, and the series may have further members that aren't given here. A pair of members is compared in the methods that have both. The methods disagree on it if two put it in opposite orders, each by more than any stated margin, and it's otherwise too close to tell if one is within that margin. Signs are counted likewise. A percentage is null where the mean size is within the margin. Agreement between methods doesn't show that they're right.", "quantities": [{"quantity": "migration barrier in the easiest direction, in eV", "methods_and_checks": ["r²SCAN forms and saddles in the DFT code, from a learned potential's search, with the other methods as single points on those structures, scaled to their own lattices. They're at 0 K, with one defect in a small periodic cell. Each migration barrier counts from the lowest state in its own cell, so an interface that binds the mover can have a higher one than the crystal and still carry more. A migration barrier leaves out the cost of forming the defect. Antisites weren't sought beside a guest, while one of the host's own defects stands for any small group that was found with that atom less or more. Guests weren't tried inside the liner or cap. This sort missed its lab check, of activation energies along wires' interfaces. Differences between liners or caps were off by 0.39 eV, or 128% of their measured size. Real liners and caps are often amorphous, and ours are crystals."], "members": [{"member": "the Al vacancy", "r²SCAN": 0.54, "PBEsol": 0.54, "RPBE": 0.46}, {"member": "S in place of Al, with one Al vacancy", "r²SCAN": 1.06, "PBEsol": 1.08, "RPBE": 0.87}, {"member": "S in place of Cu, with one Cu vacancy", "note": "In the perfect crystal its lowest form is Al on Cu and an empty site of Cu. For S in place of Cu, with one Cu vacancy, at the interface: its route along [010] passes a form with an atom on another element's site, and such routes weren't sought systematically. At the interface a lone Cu vacancy's lowest route passes through antisites in r²SCAN. Those weren't sought systematically beside the guest, so the guest's barrier may be too high, and its values don't compare with that vacancy's.", "r²SCAN": 1.67, "PBEsol": 1.8, "RPBE": 1.39}, {"member": "Cl in place of Cu, with one Cu vacancy", "note": "At the interface its lowest form is Al on Cu and an empty site of Cu. In the perfect crystal its lowest form is Al on Cu and an empty site of Cu. For Cl in place of Cu, with one Cu vacancy, at the interface: its lowest form has an atom on another element's site, and might come apart. Such forms weren't sought systematically, so other cells may have one that was missed. In r²SCAN, at the relaxations' settings, it lies 0.43 eV under the lowest relaxed form with none, from which its barriers would be that much lower. For Cl in place of Cu, with one Cu vacancy, at the interface: its route along [010] passes a form with an atom on another element's site, and such routes weren't sought systematically. At the interface a lone Cu vacancy's lowest route passes through antisites in r²SCAN. Those weren't sought systematically beside the guest, so the guest's barrier may be too high, and its values don't compare with that vacancy's.", "r²SCAN": 1.67, "PBEsol": 1.56, "RPBE": 1.38}, {"member": "the Cu vacancy", "r²SCAN": 1.2, "PBEsol": 1.27, "RPBE": 0.97}], "agreement": {"margin": 0.05, "all methods": {"on_each_member's_sign": {"agree": 5, "disagree": 0}, "on_each_pair's_order": {"agree": 9, "disagree": 0, "too_close_to_tell": 1}}, "PBEsol against r²SCAN": {"on_each_member's_sign": {"agree": 5, "disagree": 0}, "on_each_pair's_order": {"agree": 9, "disagree": 0, "too_close_to_tell": 1}, "mean_difference": 0.022, "mean_absolute_difference_as_percent_of_the_mean_size": 5.4, "mean_absolute_difference_in_changes_between_members_as_percent_of_their_mean_size": 19.2}, "RPBE against r²SCAN": {"on_each_member's_sign": {"agree": 5, "disagree": 0}, "on_each_pair's_order": {"agree": 9, "disagree": 0, "too_close_to_tell": 1}, "mean_difference": -0.214, "mean_absolute_difference_as_percent_of_the_mean_size": 17.4, "mean_absolute_difference_in_changes_between_members_as_percent_of_their_mean_size": 17.8}}}, {"quantity": "segregation energy of the lowest state, in eV (negative where it's bound)", "methods_and_checks": ["r²SCAN forms and saddles in the DFT code, from a learned potential's search, with the other methods as single points on those structures, scaled to their own lattices. They're at 0 K, with one defect in a small periodic cell. Each migration barrier counts from the lowest state in its own cell, so an interface that binds the mover can have a higher one than the crystal and still carry more. A migration barrier leaves out the cost of forming the defect. Antisites weren't sought beside a guest, while one of the host's own defects stands for any small group that was found with that atom less or more. Guests weren't tried inside the liner or cap. This sort missed its lab check, of activation energies along wires' interfaces. Differences between liners or caps were off by 0.39 eV, or 128% of their measured size. Real liners and caps are often amorphous, and ours are crystals. "], "members": [{"member": "the Al vacancy", "r²SCAN": -0.39, "PBEsol": -0.29, "RPBE": -0.41}, {"member": "S in place of Al, with one Al vacancy", "r²SCAN": -0.8, "PBEsol": -0.56, "RPBE": -0.68}, {"member": "S in place of Cu, with one Cu vacancy", "note": "In the perfect crystal its lowest form is Al on Cu and an empty site of Cu. For S in place of Cu, with one Cu vacancy, at the interface: its route along [010] passes a form with an atom on another element's site, and such routes weren't sought systematically. For S in place of Cu, with one Cu vacancy, in the perfect crystal: its lowest form has an atom on another element's site, and might come apart. Such forms weren't sought systematically, so other cells may have one that was missed. In r²SCAN, at the relaxations' settings, it lies 1.17 eV under the lowest relaxed form with none, from which its barriers would be that much lower. For S in place of Cu, with one Cu vacancy, in the perfect crystal: its route in any direction passes a form with an atom on another element's site, and such routes weren't sought systematically. At the interface a lone Cu vacancy's lowest route passes through antisites in r²SCAN. Those weren't sought systematically beside the guest, so the guest's barrier may be too high, and its values don't compare with that vacancy's.", "r²SCAN": -0.24, "PBEsol": -0.14, "RPBE": -0.23}, {"member": "Cl in place of Cu, with one Cu vacancy", "note": "At the interface its lowest form is Al on Cu and an empty site of Cu. In the perfect crystal its lowest form is Al on Cu and an empty site of Cu. For Cl in place of Cu, with one Cu vacancy, at the interface: its lowest form has an atom on another element's site, and might come apart. Such forms weren't sought systematically, so other cells may have one that was missed. In r²SCAN, at the relaxations' settings, it lies 0.43 eV under the lowest relaxed form with none, from which its barriers would be that much lower. For Cl in place of Cu, with one Cu vacancy, at the interface: its route along [010] passes a form with an atom on another element's site, and such routes weren't sought systematically. For Cl in place of Cu, with one Cu vacancy, in the perfect crystal: its lowest form has an atom on another element's site, and might come apart. Such forms weren't sought systematically, so other cells may have one that was missed. The relaxed hops of its routes don't pass that form, so its barriers assume equilibrium between the forms, and leaving it may take more. For Cl in place of Cu, with one Cu vacancy, in the perfect crystal: its route in any direction passes a form with an atom on another element's site, and such routes weren't sought systematically. At the interface a lone Cu vacancy's lowest route passes through antisites in r²SCAN. Those weren't sought systematically beside the guest, so the guest's barrier may be too high, and its values don't compare with that vacancy's.", "r²SCAN": -0.53, "PBEsol": -0.4, "RPBE": -0.55}, {"member": "the Cu vacancy", "r²SCAN": 0.06, "PBEsol": 0.04, "RPBE": 0.05}], "agreement": {"margin": 0.05, "all methods": {"on_each_member's_sign": {"agree": 4, "disagree": 0, "too_close_to_tell": 1}, "on_each_pair's_order": {"agree": 10, "disagree": 0}}, "PBEsol against r²SCAN": {"on_each_member's_sign": {"agree": 4, "disagree": 0, "too_close_to_tell": 1}, "on_each_pair's_order": {"agree": 10, "disagree": 0}, "mean_difference": 0.11, "mean_absolute_difference_as_percent_of_the_mean_size": 29.2, "mean_absolute_difference_in_changes_between_members_as_percent_of_their_mean_size": 27.4}, "RPBE against r²SCAN": {"on_each_member's_sign": {"agree": 4, "disagree": 0, "too_close_to_tell": 1}, "on_each_pair's_order": {"agree": 10, "disagree": 0}, "mean_difference": 0.016, "mean_absolute_difference_as_percent_of_the_mean_size": 8.9, "mean_absolute_difference_in_changes_between_members_as_percent_of_their_mean_size": 15.4}}}, {"quantity": "migration barrier in the easiest direction less the perfect crystal's, in eV", "methods_and_checks": ["r²SCAN forms and saddles in the DFT code, from a learned potential's search, with the other methods as single points on those structures, scaled to their own lattices. They're at 0 K, with one defect in a small periodic cell. Each migration barrier counts from the lowest state in its own cell, so an interface that binds the mover can have a higher one than the crystal and still carry more. A migration barrier leaves out the cost of forming the defect. Antisites weren't sought beside a guest, while one of the host's own defects stands for any small group that was found with that atom less or more. Guests weren't tried inside the liner or cap. This sort missed its lab check, of activation energies along wires' interfaces. Differences between liners or caps were off by 0.39 eV, or 128% of their measured size. Real liners and caps are often amorphous, and ours are crystals."], "members": [{"member": "the Al vacancy", "r²SCAN": -0.02, "PBEsol": 0.01, "RPBE": -0.05}, {"member": "S in place of Al, with one Al vacancy", "r²SCAN": 0.16, "PBEsol": 0.22, "RPBE": 0.07}, {"member": "S in place of Cu, with one Cu vacancy", "note": "In the perfect crystal its lowest form is Al on Cu and an empty site of Cu. For S in place of Cu, with one Cu vacancy, at the interface: its route along [010] passes a form with an atom on another element's site, and such routes weren't sought systematically. For S in place of Cu, with one Cu vacancy, in the perfect crystal: its lowest form has an atom on another element's site, and might come apart. Such forms weren't sought systematically, so other cells may have one that was missed. In r²SCAN, at the relaxations' settings, it lies 1.17 eV under the lowest relaxed form with none, from which its barriers would be that much lower. For S in place of Cu, with one Cu vacancy, in the perfect crystal: its route in any direction passes a form with an atom on another element's site, and such routes weren't sought systematically. At the interface a lone Cu vacancy's lowest route passes through antisites in r²SCAN. Those weren't sought systematically beside the guest, so the guest's barrier may be too high, and its values don't compare with that vacancy's.", "r²SCAN": 0.37, "PBEsol": 0.6, "RPBE": 0.33}, {"member": "Cl in place of Cu, with one Cu vacancy", "note": "At the interface its lowest form is Al on Cu and an empty site of Cu. In the perfect crystal its lowest form is Al on Cu and an empty site of Cu. For Cl in place of Cu, with one Cu vacancy, at the interface: its lowest form has an atom on another element's site, and might come apart. Such forms weren't sought systematically, so other cells may have one that was missed. In r²SCAN, at the relaxations' settings, it lies 0.43 eV under the lowest relaxed form with none, from which its barriers would be that much lower. For Cl in place of Cu, with one Cu vacancy, at the interface: its route along [010] passes a form with an atom on another element's site, and such routes weren't sought systematically. For Cl in place of Cu, with one Cu vacancy, in the perfect crystal: its lowest form has an atom on another element's site, and might come apart. Such forms weren't sought systematically, so other cells may have one that was missed. The relaxed hops of its routes don't pass that form, so its barriers assume equilibrium between the forms, and leaving it may take more. For Cl in place of Cu, with one Cu vacancy, in the perfect crystal: its route in any direction passes a form with an atom on another element's site, and such routes weren't sought systematically. At the interface a lone Cu vacancy's lowest route passes through antisites in r²SCAN. Those weren't sought systematically beside the guest, so the guest's barrier may be too high, and its values don't compare with that vacancy's.", "r²SCAN": 0.3, "PBEsol": 0.23, "RPBE": 0.21}, {"member": "the Cu vacancy", "r²SCAN": 0.36, "PBEsol": 0.49, "RPBE": 0.31}], "agreement": {"margin": 0.05, "all methods": {"on_each_member's_sign": {"agree": 4, "disagree": 0, "too_close_to_tell": 1}, "on_each_pair's_order": {"agree": 8, "disagree": 0, "too_close_to_tell": 2}}, "PBEsol against r²SCAN": {"on_each_member's_sign": {"agree": 4, "disagree": 0, "too_close_to_tell": 1}, "on_each_pair's_order": {"agree": 8, "disagree": 0, "too_close_to_tell": 2}, "mean_difference": 0.076, "mean_absolute_difference_as_percent_of_the_mean_size": 43.0, "mean_absolute_difference_in_changes_between_members_as_percent_of_their_mean_size": 71.4}, "RPBE against r²SCAN": {"on_each_member's_sign": {"agree": 4, "disagree": 0, "too_close_to_tell": 1}, "on_each_pair's_order": {"agree": 9, "disagree": 0, "too_close_to_tell": 1}, "mean_difference": -0.06, "mean_absolute_difference_as_percent_of_the_mean_size": 24.8, "mean_absolute_difference_in_changes_between_members_as_percent_of_their_mean_size": 17.3}}}, {"quantity": "activation energy of that mover's dilute flux in the easiest direction less the perfect crystal's, in eV (with the segregation energy counted)", "methods_and_checks": ["r²SCAN forms and saddles in the DFT code, from a learned potential's search, with the other methods as single points on those structures, scaled to their own lattices. They're at 0 K, with one defect in a small periodic cell. Each migration barrier counts from the lowest state in its own cell, so an interface that binds the mover can have a higher one than the crystal and still carry more. A migration barrier leaves out the cost of forming the defect. Antisites weren't sought beside a guest, while one of the host's own defects stands for any small group that was found with that atom less or more. Guests weren't tried inside the liner or cap. This sort missed its lab check, of activation energies along wires' interfaces. Differences between liners or caps were off by 0.39 eV, or 128% of their measured size. Real liners and caps are often amorphous, and ours are crystals. "], "members": [{"member": "the Al vacancy", "r²SCAN": -0.41, "PBEsol": -0.28, "RPBE": -0.47}, {"member": "S in place of Al, with one Al vacancy", "r²SCAN": -0.64, "PBEsol": -0.34, "RPBE": -0.61}, {"member": "S in place of Cu, with one Cu vacancy", "note": "In the perfect crystal its lowest form is Al on Cu and an empty site of Cu. For S in place of Cu, with one Cu vacancy, at the interface: its route along [010] passes a form with an atom on another element's site, and such routes weren't sought systematically. For S in place of Cu, with one Cu vacancy, in the perfect crystal: its lowest form has an atom on another element's site, and might come apart. Such forms weren't sought systematically, so other cells may have one that was missed. In r²SCAN, at the relaxations' settings, it lies 1.17 eV under the lowest relaxed form with none, from which its barriers would be that much lower. For S in place of Cu, with one Cu vacancy, in the perfect crystal: its route in any direction passes a form with an atom on another element's site, and such routes weren't sought systematically. At the interface a lone Cu vacancy's lowest route passes through antisites in r²SCAN. Those weren't sought systematically beside the guest, so the guest's barrier may be too high, and its values don't compare with that vacancy's.", "r²SCAN": 0.13, "PBEsol": 0.46, "RPBE": 0.1}, {"member": "Cl in place of Cu, with one Cu vacancy", "note": "At the interface its lowest form is Al on Cu and an empty site of Cu. In the perfect crystal its lowest form is Al on Cu and an empty site of Cu. For Cl in place of Cu, with one Cu vacancy, at the interface: its lowest form has an atom on another element's site, and might come apart. Such forms weren't sought systematically, so other cells may have one that was missed. In r²SCAN, at the relaxations' settings, it lies 0.43 eV under the lowest relaxed form with none, from which its barriers would be that much lower. For Cl in place of Cu, with one Cu vacancy, at the interface: its route along [010] passes a form with an atom on another element's site, and such routes weren't sought systematically. For Cl in place of Cu, with one Cu vacancy, in the perfect crystal: its lowest form has an atom on another element's site, and might come apart. Such forms weren't sought systematically, so other cells may have one that was missed. The relaxed hops of its routes don't pass that form, so its barriers assume equilibrium between the forms, and leaving it may take more. For Cl in place of Cu, with one Cu vacancy, in the perfect crystal: its route in any direction passes a form with an atom on another element's site, and such routes weren't sought systematically. At the interface a lone Cu vacancy's lowest route passes through antisites in r²SCAN. Those weren't sought systematically beside the guest, so the guest's barrier may be too high, and its values don't compare with that vacancy's.", "r²SCAN": -0.22, "PBEsol": -0.17, "RPBE": -0.34}, {"member": "the Cu vacancy", "r²SCAN": 0.42, "PBEsol": 0.53, "RPBE": 0.36}], "agreement": {"margin": 0.05, "all methods": {"on_each_member's_sign": {"agree": 5, "disagree": 0}, "on_each_pair's_order": {"agree": 10, "disagree": 0}}, "PBEsol against r²SCAN": {"on_each_member's_sign": {"agree": 5, "disagree": 0}, "on_each_pair's_order": {"agree": 10, "disagree": 0}, "mean_difference": 0.184, "mean_absolute_difference_as_percent_of_the_mean_size": 50.5, "mean_absolute_difference_in_changes_between_members_as_percent_of_their_mean_size": 28.2}, "RPBE against r²SCAN": {"on_each_member's_sign": {"agree": 5, "disagree": 0}, "on_each_pair's_order": {"agree": 10, "disagree": 0}, "mean_difference": -0.048, "mean_absolute_difference_as_percent_of_the_mean_size": 16.5, "mean_absolute_difference_in_changes_between_members_as_percent_of_their_mean_size": 12.4}}}]}